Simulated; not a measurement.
{"formula": "LaNpN3", "space_group": "Pnma", "property": "effective masses", "method": {"name": "r²SCAN without spin–orbit coupling or phonons, as the bare bands' conductivity masses, averaged over each edge's carriers at 300 K", "program": "The DFT code and BoltzTraP2 26.3.1", "known_error": "We have no test on magnets or on f bands, whose masses depend strongly on the functional."}, "notes": ["A carrier's mass is the harmonic mean over directions.", "The distance to the next band is the least at one k-point, among the states within 0.1 eV of the edge.", "The moments are held in their order, which a real crystal may have lost at 300 K. Another order, even of nearly the same energy, can halve or double a heavy mass.", "In reality an actinide's 5f bands are much changed by spin–orbit coupling and by correlation, which are left out, so the figures for any edge that is made of them are only a rough guide.", "The remaining notes are on the crystal's structure and ground state.", "A partly filled 5f shell has several states in r²SCAN, and a calculation can end in one that is up to 0.1 eV per atom above the lowest, with another gap and another ranking of the magnetic orders.", "The ground state's moments on neptunium are the spins alone, without the orbital moments that spin–orbit coupling brings. The real moments on neptunium, and their order, may be quite different, or they may vanish.", "r²SCAN puts the filled 5f levels of neptunium too high and the empty ones too low, so the real gap may be much wider than r²SCAN's.", "With spin–orbit coupling a gap in r²SCAN is usually too narrow, so it needn't be nearer the real one than the gap without.", "r²SCAN can choose the wrong magnetic order, or give one to a crystal that really has none."], "caution": "Some of these results are doubtful; see the notes after them.", "values": {"electron_mass_mₑ": 1.2, "electron_masses_by_direction_mₑ": {"along c": 1.1, "along a": 1.3, "along b": 1.3}, "electron_density_of_states_mass_mₑ": 1.8, "effective_density_of_conduction_states_at_300_K_per_cm3": 6.1e+19, "conduction_bottom_at": "Γ", "distance_to_the_next_conduction_band_of_its_spin_eV": 0.0, "hole_mass_mₑ": 2.1, "hole_masses_by_direction_mₑ": {"along a": 1.9, "along b": 2.1, "along c": 2.3}, "hole_density_of_states_mass_mₑ": 2.7, "effective_density_of_valence_states_at_300_K_per_cm3": 1.1e+20, "valence_top_at": "Γ", "distance_to_the_next_valence_band_of_its_spin_eV": 0.0}, "structure": {"cell": {"a": 6.004, "b": 8.417, "c": 5.904}, "sites": [["La", "4c", 0.0397, 0.25, 0.4936], ["Np", "4a", 0, 0, 0], ["N", "4c", 0.478, 0.25, 0.5899], ["N", "8d", 0.1975, 0.5453, 0.7269]], "relaxed_in": "r²SCAN", "starting_structure": "a guess, made by putting other elements into another crystal's structure, and relaxing or resizing it with learned potentials"}, "ground_state": {"method": "r²SCAN", "program": "dft", "energy_above_hull_meV_per_atom": 0, "magnetic_order": "antiferromagnetic"}, "notes_on_the_results": {"notes": ["Spin–orbit coupling, which is left out, takes much of r²SCAN's gap, so the real masses may be far from these, and even several times lighter."]}, "run_times": {"this_property": ["r²SCAN single point with band energies, 5 runs (20 atoms, 144 k-points, spin-polarised): from 1.9 min (bands at 260 k-points) to 3.5 min (bands at 320 k-points) on 16 vCPUs (Intel Xeon), summing to 13 min.", "BoltzTraP2, band interpolation and Boltzmann transport (20 atoms, 26 bands, 561 irreducible k-points): 9 s on 4 vCPUs (AMD EPYC).", "Together these used 3.4 vCPU-hours."]}}